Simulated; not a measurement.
{"formula": "GaVS2", "space_group": "P-6m2", "property": "plasma frequency and Fermi velocity", "method": {"name": "r²SCAN", "program": "The DFT code and BoltzTraP2 26.3.1", "known_error": "In our tests on 28 metals, its plasma frequencies missed the measured ones by 13% in the median and were mostly too high, most of all in the magnets Fe and FeSn, at 1.7 and 2.6 times the measured."}, "notes": ["BoltzTraP2 interpolated the bands from 595 irreducible k-points. The sums over the Fermi surface are at 300 K, without spin–orbit coupling. The plasma frequency is Drude's, unscreened. All electrons are taken to have one mean free path λ, which isn't calculated. Correlations that make electrons heavier are left out."], "values": {"plasma_frequency_eV": 2.82, "rms_fermi_velocity_1e5_m_per_s": 3.49, "resistivity_times_mean_free_path_1e-16_ohm_m2": 23.7, "lowest_plasma_frequency_eV": 2.41, "highest_plasma_frequency_eV": 3.0, "resistivity_times_mean_free_path_along_best_axis_1e-16_ohm_m2": 19.9, "resistivity_times_mean_free_path_along_worst_axis_1e-16_ohm_m2": 37.9}, "structure": {"cell": {"a": 3.141, "c": 8.096}, "sites": [["Ga", "1a", 0, 0, 0], ["V", "1d", "1/3", "2/3", 0.5], ["S", "2g", 0, 0, 0.32]], "relaxed_in": "r²SCAN", "starting_structure": "a guess, made by putting other elements into a structure that a learned potential had relaxed, and scaling its cell"}, "ground_state": {"method": "r²SCAN", "program": "dft", "energy_above_hull_meV_per_atom": 264, "magnetic_order": "none"}, "notes_on_the_results": {"notes": ["The plasma frequency is 3.00 eV in the ab plane and 2.41 along c, with a root mean square of 2.82. On their own k-mesh, these sums have 0.43 states per eV and atom at the Fermi level.", "The resistivity times λ is 19.9 × 10⁻¹⁶ Ω m² in the ab plane and 37.9 along c, with a harmonic mean of 23.7."]}, "run_times": {"this_property": ["r²SCAN single point with band energies, 5 runs (4 atoms, 735 k-points): from 12 s (bands at 108 k-points) to 18 s (bands at 320 k-points) on 4 vCPUs (AMD EPYC), summing to 73 s.", "BoltzTraP2, band interpolation and Boltzmann transport, 3 runs (4 atoms, 4 bands): from 10 s (108 irreducible k-points) to 12 s (595 irreducible k-points) on 4 vCPUs (AMD EPYC), summing to 32 s.", "Together these used 7.0 vCPU-minutes."]}}